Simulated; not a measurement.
{"formula": "IrInGe", "space_group": "P4/nmm", "property": "Bader charges", "method": {"name": "r²SCAN, with Bader's analysis of the density", "program": "our DFT code", "known_error": "In our tests on over 100 crystals, our DFT code's and VASP's mean charges of an element differed by 0.01 e in the median, and by about 0.3 e at most, in perchlorates, where our DFT code's match a calculation with all the electrons."}, "notes": ["A Bader charge is not an oxidation state: in a salt it's usually smaller, and in an alloy it also counts how the atoms share the space.", "Our own script averages the atoms' charges, and gives any maximum of the density on a bond between two like atoms of a non-metal or metalloid to those atoms.", "Electrons between the atoms, as in an electride, count as an atom's unless the density has a maximum there.", "The values leave out spin–orbit coupling."], "structure": {"origin_choice": 2, "cell": {"a": 4.337, "c": 6.107}, "sites": [["Ir", "2c", 0.25, 0.25, 0.2957], ["In", "2a", 0.75, 0.25, 0], ["Ge", "2b", 0.75, 0.25, 0.5]], "relaxed_in": "r²SCAN", "starting_structure": "a guess, made by putting other elements into another crystal's structure, and relaxing or resizing it with learned potentials"}, "values": {"mean_charges_e": {"Ir": -1.2, "In": 0.63, "Ge": 0.58}, "mean_basin_volumes_Å3": {"Ir": 23.1, "In": 19.2, "Ge": 15.1}}, "ground_state": {"method": "r²SCAN", "program": "our DFT code", "energy_above_hull_meV_per_atom": 30, "magnetic_order": "none"}, "run_times": {"this_property": ["Our DFT code, r²SCAN single point with Bader charges (6 atoms, 768 k-points): 15 s on 4 vCPUs (AMD EPYC)."]}}